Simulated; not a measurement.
{"series": "Paramagnetic Co on a site of a group-IV crystal, at the charge -1, with S = 2", "what_changes": "the host or the site, and with them perhaps the atom that holds the spin", "about": "These values are gathered from the members' own records, and the series may have further members that aren't given here. A pair of members is compared in the methods that have both. The methods disagree on it if two put it in opposite orders, each by more than any stated margin, and it's otherwise too close to tell if one is within that margin. Signs are counted likewise. A percentage is null where the mean size is within the margin. Agreement between methods doesn't show that they're right.", "quantities": [{"quantity": "the isotropic hyperfine coupling of ⁵⁹Co, in MHz", "methods_and_checks": ["These are calculated by DFT in VASP, in HSE06, a dielectric-dependent PBE0, r²SCAN and PBEsol, all at HSE06's static structure, with no spin–orbit coupling. Even in the hybrids, a small isotropic part can be off by tens of per cent or more for that reason, as each record's tests on radicals show. Each cell has one k-point. For the same spin density a coupling goes as 1/S. Against measured couplings, HSE06's median error in size was 7% for nuclei other than transition-metal guests' own, which passed our check, and 39% for those, which missed it: d³ and d⁵ ions were too small, and the d⁷ and d⁸ ions of Co, Ni and Cu too large."], "members": [{"member": "Co_Si(-1) in 3C-SiC", "note": "another state is close; its own record has a further note", "HSE06": -91.7, "DD-PBE0": -81.3}, {"member": "Co_Si(-1) in 4H-SiC", "note": "on the hexagonal site of Si; another state is close", "HSE06": -90.7, "DD-PBE0": -80.1}]}, {"quantity": "the net spin in the space that is nearer to the guest than to any other atom, in electrons", "methods_and_checks": ["These are calculated by DFT in VASP, in HSE06, a dielectric-dependent PBE0, r²SCAN and PBEsol, all at HSE06's static structure, with no spin–orbit coupling. Even in the hybrids, a small isotropic part can be off by tens of per cent or more for that reason, as each record's tests on radicals show. Each cell has one k-point. For the same spin density a coupling goes as 1/S. Against measured couplings, HSE06's median error in size was 7% for nuclei other than transition-metal guests' own, which passed our check, and 39% for those, which missed it: d³ and d⁵ ions were too small, and the d⁷ and d⁸ ions of Co, Ni and Cu too large."], "members": [{"member": "Co_Si(-1) in 3C-SiC", "note": "another state is close; its own record has a further note", "HSE06": 2.822, "DD-PBE0": 2.694, "r²SCAN": 2.628, "PBEsol": 2.282}, {"member": "Co_Si(-1) in 4H-SiC", "note": "on the hexagonal site of Si; another state is close", "HSE06": 2.837, "DD-PBE0": 2.712, "r²SCAN": 2.66, "PBEsol": 2.442}], "agreement": {"margin": 0.02, "all methods": {"on_each_member's_sign": {"agree": 2, "disagree": 0}, "on_each_pair's_order": {"agree": 0, "disagree": 0, "too_close_to_tell": 1}}, "DD-PBE0 against HSE06": {"on_each_member's_sign": {"agree": 2, "disagree": 0}, "on_each_pair's_order": {"agree": 0, "disagree": 0, "too_close_to_tell": 1}, "mean_difference": -0.127, "mean_absolute_difference_as_percent_of_the_mean_size": 4.5, "mean_absolute_difference_in_changes_between_members_as_percent_of_their_mean_size": null}, "r²SCAN against HSE06": {"on_each_member's_sign": {"agree": 2, "disagree": 0}, "on_each_pair's_order": {"agree": 0, "disagree": 0, "too_close_to_tell": 1}, "mean_difference": -0.185, "mean_absolute_difference_as_percent_of_the_mean_size": 6.6, "mean_absolute_difference_in_changes_between_members_as_percent_of_their_mean_size": null}, "PBEsol against HSE06": {"on_each_member's_sign": {"agree": 2, "disagree": 0}, "on_each_pair's_order": {"agree": 0, "disagree": 0, "too_close_to_tell": 1}, "mean_difference": -0.468, "mean_absolute_difference_as_percent_of_the_mean_size": 16.5, "mean_absolute_difference_in_changes_between_members_as_percent_of_their_mean_size": null}}}]}